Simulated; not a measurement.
{"material": "Fm-3m LaSb(100) on P6₃mc CdS(10-10)", "family": "metals on semiconductors and insulators", "design": {"substrate": "CdS", "film": "LaSb", "fit": 1}, "method": "One abrupt interface between two stoichiometric slabs in vacuum, at 0 K, with the film strained to the substrate. Indices are on the axes of each space group's standard setting. Each crystal was relaxed beforehand in r²SCAN+rVV10 in VASP. The learned potential PET-MAD ranked its faces and endings, and with D3 chose the arrangement, and but for magnetic metals and some other magnets set the film's thinning and inner displacements and each slab's far face, which DFT holds as they are. r²SCAN+rVV10 in our DFT code (PAW, 480 eV, dipole correction) relaxed up to 6 Å on each side of the interface, and the same atoms of each slab alone, for up to three pairs of endings. The values are those of the pair with the highest work of separation less the cost of its two cuts, which is the potential's less what the bare slabs gain in DFT. Band edges are those of the unstrained bulk crystals in HSE06, plus any spin–orbit shift from r²SCAN in VASP, lined up by the atoms' potentials in each slab's middle, and followed to the interface along any field there.", "check_against_measurements": {"summary": "The barriers were compared with published measurements on 249 pairs, whatever face was measured and with a pair's two barriers related by its measured gap, and were 0.45 eV off for electrons and 0.53 for holes (root mean square), with the largest misses on wide gaps. Their differences between two substrates under one metal beat predicting none, though for electrons only narrowly without the gaps of over 5 eV, but those between two metals on one substrate didn't: they were 0.44 eV off against 0.38, though 70% of those measured at 0.2 eV or more had the right sign. The works were compared with those of 62 pairs, mostly from liquid drops on ceramics or glass and then raised by 28% (the median by which the solid metals' calculated surface energies exceed their liquids' measured surface tensions), and were 0.76 J/m² too high on average, most of all on nitrides, SiC and diamond, and their differences were worse than predicting none (1.04 against 0.54 J/m²). The dipole is unchecked. Where two metals' barriers were calculated to differ by 0.65 eV or more, the measured difference was typically a third of that, so a ranking of metals is the calculation's, and may not hold in real contacts. The 25 electron barriers that were calculated at 0.6 eV or less, with 1.5 eV or more for holes, were 0.5 eV too low on average. About a fifth of the library was added after this comparison: most of its magnets, ordered alloys and semimetals, every crystal of over 24 atoms, and those with Pr, Nd or a noble gas. Eleven electron barriers with those metals, seven of them Cr's, were then 0.77 eV off, or 0.43 without Cr on BN, which was 2.2 eV too low. Three more were stopped unfinished.", "properties": {"electron barrier": {"bar": "missed, with an error in a change of substrate of 0.63 eV, against a bar of 0.40 and 1.31 for predicting no change", "least_change_taken_as_resolved": "0.65 eV"}, "hole barrier": {"bar": "missed, with an error in a change of substrate of 0.80 eV, against a bar of 0.40 and 1.71 for predicting no change", "least_change_taken_as_resolved": "0.8 eV"}}, "failed": {"a barrier's change between two metals on one substrate": "an error of 0.44 eV, against a bar of 0.40 and 0.38 for predicting no change", "work of separation": "an error in a change of 1.04 J/m², against a bar of 0.45 and 0.54 for predicting no change"}}, "known_limit": "Against measurements of liquid metals on crystals with a gap, this method's works of separation did worse than predicting no change. They are those of ideal, clean faces, and can be many times the measured ones, above all on diamond, SiC and nitrides.", "warnings": ["Nothing tests how far the two crystals would react in time, or whether this interface could be grown. Other faces, endings or oxygen contents can give very different values."], "caution": "Some of these results are doubtful; see the notes after them.", "substrate": {"formula": "CdS", "space_group": "P6_3mc", "lattice_lengths_A": [4.149, 4.149, 6.761], "face": "(10-10)", "cells_in_the_ending": 1, "outer_planes_before_relaxing": "CdS, CdS at 1.2 Å", "on_the_relaxed_bare_face": "each element's outermost atom lies at a depth of 0.0 Å for S and 0.8 Å for Cd", "hse06_gap_eV": 2.19, "r2scan_rvv10_gap_without_spin_orbit_coupling_eV": 1.59, "spin_orbit_coupling_included": true, "bare_ionisation_energy_eV": 6.74, "bare_electron_affinity_eV": 4.55}, "film": {"formula": "LaSb", "space_group": "Fm-3m", "lattice_lengths_A": [6.539, 6.539, 6.539], "face": "(100)", "cells_in_the_ending": 1, "outer_planes_before_relaxing": "LaSb, LaSb at 3.3 Å", "on_the_relaxed_bare_face": "each element's outermost atom lies at a depth of 0.0 Å for Sb and 0.1 Å for La", "note": "The lattice lengths are the unstrained crystal's, and the bare levels the strained film's.", "bare_work_function_eV": 3.81}, "fit": "4 cells of LaSb(100) on 3 of CdS(10-10), with [001] along [0001], in 84.2 Å² and 104 atoms; the film is strained by +3.4% and −4.8% in the plane and +0.5% along its normal", "values": {"electron_barrier_eV": 0.24, "hole_barrier_eV": 1.95, "work_of_separation_J_per_m2": 0.79, "shortest_distance_across_A": 2.88, "interface_dipole_eV": -0.97}, "standard_errors": {"electron_barrier_eV": 0.2, "hole_barrier_eV": 0.2, "interface_dipole_eV": 0.2}, "definitions": {"electron_barrier_eV": "The substrate's conduction edge less the Fermi level.", "hole_barrier_eV": "The Fermi level less the substrate's valence edge.", "work_of_separation_J_per_m2": "The energy to part the interface into two relaxed slabs, with the film still strained.", "shortest_distance_across_A": "The shortest distance between an atom of the substrate and one of the film.", "interface_dipole_eV": "How far joining raises the film's levels against the substrate's, from where a common vacuum level puts them.", "standard_errors": "Rough allowances for tied endings, a field in a slab, charge in r²SCAN's bands or a semimetal's gap on the k-mesh. They aren't statistical, and leave out the method's own error."}, "search": ["the learned potential PET-MAD, with D3's dispersion, relaxed 32 placings, and has a work of separation of 0.78 J/m² for this one", "CdS ends, before relaxing and in one cell of its face, in CdS, CdS at 1.2 Å", "LaSb ends, before relaxing and in one cell of its face, in LaSb, LaSb at 3.3 Å"], "other_endings": [], "bonding": "shortest distance across 2.88 Å (Sb–Cd, the film's atom first); contacts within 1.17 times their covalent radii and 0.7 Å of both atoms' shortest: Sb–Cd 3.6 per nm² at 2.88 Å, La–S 5.9 per nm² at 2.90–3.34 Å, La–Cd 3.6 per nm² at 3.38–3.52 Å", "structure": {"cell_A": [[0.0, 6.761, 0.0], [-12.448, 0.0, 0.0], [0.0, 0.0, 44.8]], "symbols": "Cd S Cd S Cd S Cd S Cd S Cd S Cd S Cd S Cd S Cd S Cd S Cd S Cd S Cd S Cd S Cd S Cd S Cd S Cd S Cd S Cd S Cd S Cd S Cd S Cd S Cd S Cd S Cd S Cd S Cd S Cd S Cd S Cd S Cd S Cd S Cd S La Sb La Sb La Sb La Sb La Sb La Sb La Sb La Sb La Sb La Sb La Sb La Sb La Sb La Sb La Sb La Sb", "substrate_atoms": 72, "positions_from_the_learned_potential_A": [[-6.22, 6.3, 7.32], [-6.22, 4.02, 6.57], [-8.3, 3.36, 7.81], [-8.3, 0.77, 7.96], [-4.15, 6.71, 10.38], [-4.15, 4.18, 10.27], [-6.22, 3.38, 11.5], [-6.22, 0.84, 11.5], [-6.22, 0.0, 13.89], [-6.22, 4.22, 13.89], [-8.3, 3.38, 15.09], [-8.3, 0.84, 15.09], [-4.15, 0.0, 17.49], [-4.15, 4.22, 17.49], [-6.22, 3.38, 18.69], [-6.22, 0.84, 18.69], [-6.22, 0.0, 21.08], [-6.22, 4.22, 21.08], [-8.3, 3.44, 22.26], [-8.29, 0.91, 22.23], [-4.15, 6.32, 24.57], [-4.15, 3.79, 24.76], [-6.42, 3.15, 25.85], [-6.09, 0.51, 25.92], [-2.07, 6.3, 7.32], [-2.07, 4.02, 6.57], [-4.15, 3.36, 7.81], [-4.15, 0.77, 7.96], [-12.45, 6.71, 10.38], [-12.45, 4.18, 10.27], [-2.07, 3.38, 11.5], [-2.07, 0.84, 11.5], [-2.07, 0.0, 13.89], [-2.07, 4.22, 13.89], [-4.15, 3.38, 15.09], [-4.15, 0.84, 15.09], [-0.0, 0.0, 17.49], [-0.0, 4.22, 17.49], [-2.07, 3.38, 18.69], [-2.07, 0.84, 18.69], [-2.07, 0.0, 21.08], [-2.07, 4.22, 21.08], [-4.15, 3.28, 22.24], [-4.15, 0.72, 22.32], [-12.45, 0.29, 24.66], [-0.1, 4.46, 24.6], [-1.88, 3.14, 25.84], [-2.21, 0.51, 25.92], [-10.37, 6.3, 7.32], [-10.37, 4.02, 6.57], [-12.45, 3.36, 7.81], [-12.45, 0.77, 7.96], [-8.3, 6.71, 10.38], [-8.3, 4.18, 10.27], [-10.37, 3.38, 11.5], [-10.37, 0.84, 11.5], [-10.37, 0.0, 13.89], [-10.37, 4.22, 13.89], [-12.45, 3.38, 15.09], [-12.45, 0.84, 15.09], [-8.3, 0.0, 17.49], [-8.3, 4.22, 17.49], [-10.37, 3.38, 18.69], [-10.37, 0.84, 18.69], [-10.37, 0.0, 21.08], [-10.37, 4.22, 21.08], [-12.45, 3.44, 22.26], [-0.01, 0.91, 22.24], [-8.31, 0.3, 24.66], [-8.2, 4.47, 24.6], [-10.37, 4.04, 25.79], [-10.38, 1.4, 25.68], [-10.39, 5.57, 38.05], [-10.39, 2.19, 38.23], [-10.39, 2.19, 34.92], [-10.39, 5.56, 34.89], [-10.39, 5.51, 31.62], [-10.39, 2.13, 31.71], [-10.39, 2.0, 28.48], [-10.39, 5.33, 28.38], [-4.16, 5.57, 38.05], [-4.16, 2.19, 38.23], [-4.16, 2.19, 34.92], [-4.16, 5.56, 34.89], [-4.16, 5.55, 31.63], [-4.16, 2.13, 31.6], [-4.16, 1.89, 28.17], [-4.16, 5.29, 28.51], [-1.05, 2.19, 38.05], [-1.05, 5.57, 38.23], [-1.05, 5.57, 34.92], [-1.05, 2.18, 34.89], [-1.07, 2.24, 31.66], [-1.04, 5.65, 31.63], [-1.11, 5.74, 28.28], [-1.05, 2.5, 28.52], [-7.27, 2.19, 38.05], [-7.27, 5.57, 38.23], [-7.28, 5.57, 34.92], [-7.28, 2.18, 34.89], [-7.26, 2.23, 31.66], [-7.28, 5.65, 31.63], [-7.21, 5.74, 28.28], [-7.28, 2.5, 28.52]], "relaxed_positions_A": [[-6.22, 6.3, 7.32], [-6.22, 4.02, 6.57], [-8.3, 3.36, 7.81], [-8.3, 0.77, 7.96], [-4.15, 6.71, 10.38], [-4.15, 4.18, 10.27], [-6.22, 3.38, 11.5], [-6.22, 0.84, 11.5], [-6.22, 0.0, 13.89], [-6.22, 4.22, 13.89], [-8.3, 3.38, 15.09], [-8.3, 0.84, 15.09], [-4.15, 0.0, 17.49], [-4.15, 4.22, 17.49], [-6.22, 3.38, 18.69], [-6.22, 0.84, 18.69], [-6.22, 0.0, 21.08], [-6.22, 4.22, 21.08], [-8.3, 3.43, 22.27], [-8.29, 0.9, 22.23], [-4.15, 6.34, 24.59], [-4.15, 3.82, 24.76], [-6.41, 3.16, 25.87], [-6.09, 0.54, 25.92], [-2.07, 6.3, 7.32], [-2.07, 4.02, 6.57], [-4.15, 3.36, 7.81], [-4.15, 0.77, 7.96], [-12.45, 6.71, 10.38], [-12.45, 4.18, 10.27], [-2.07, 3.38, 11.5], [-2.07, 0.84, 11.5], [-2.07, 0.0, 13.89], [-2.07, 4.22, 13.89], [-4.15, 3.38, 15.09], [-4.15, 0.84, 15.09], [0.0, 0.0, 17.49], [0.0, 4.22, 17.49], [-2.07, 3.38, 18.69], [-2.07, 0.84, 18.69], [-2.07, 0.0, 21.08], [-2.07, 4.22, 21.08], [-4.15, 3.29, 22.27], [-4.15, 0.73, 22.3], [-12.45, 0.29, 24.68], [-0.12, 4.46, 24.59], [-1.9, 3.15, 25.87], [-2.22, 0.54, 25.91], [-10.37, 6.3, 7.32], [-10.37, 4.02, 6.57], [-12.45, 3.36, 7.81], [-12.45, 0.77, 7.96], [-8.3, 6.71, 10.38], [-8.3, 4.18, 10.27], [-10.37, 3.38, 11.5], [-10.37, 0.84, 11.5], [-10.37, 0.0, 13.89], [-10.37, 4.22, 13.89], [-12.45, 3.38, 15.09], [-12.45, 0.84, 15.09], [-8.3, 0.0, 17.49], [-8.3, 4.22, 17.49], [-10.37, 3.38, 18.69], [-10.37, 0.84, 18.69], [-10.37, 0.0, 21.08], [-10.37, 4.22, 21.08], [-12.45, 3.43, 22.27], [-0.01, 0.9, 22.23], [-8.3, 0.3, 24.68], [-8.19, 4.46, 24.59], [-10.37, 4.05, 25.78], [-10.38, 1.4, 25.65], [-10.38, 5.57, 38.07], [-10.38, 2.19, 38.25], [-10.39, 2.19, 34.94], [-10.39, 5.57, 34.91], [-10.39, 5.53, 31.64], [-10.38, 2.11, 31.69], [-10.38, 2.01, 28.48], [-10.38, 5.35, 28.35], [-4.16, 5.57, 38.07], [-4.16, 2.19, 38.25], [-4.16, 2.19, 34.94], [-4.16, 5.57, 34.91], [-4.16, 5.54, 31.66], [-4.16, 2.12, 31.6], [-4.16, 1.9, 28.26], [-4.16, 5.27, 28.5], [-1.05, 2.19, 38.07], [-1.05, 5.57, 38.25], [-1.05, 5.57, 34.94], [-1.05, 2.19, 34.91], [-1.07, 2.21, 31.69], [-1.04, 5.64, 31.63], [-1.12, 5.72, 28.34], [-1.04, 2.47, 28.53], [-7.27, 2.19, 38.07], [-7.27, 5.57, 38.25], [-7.27, 5.57, 34.94], [-7.27, 2.19, 34.91], [-7.26, 2.21, 31.69], [-7.28, 5.64, 31.63], [-7.21, 5.72, 28.34], [-7.28, 2.47, 28.53]], "largest_force_eV_per_A": 0.069}, "notes_on_the_results": {"warnings": ["The Fermi level has reached r²SCAN's own conduction band, whose carriers hold it back, so the barriers are less sure. The edges are read just behind the relaxed atoms.", "LaSb has few states at its Fermi level, which its faces, strain or doping can therefore move, and it's calculated without spin–orbit coupling."]}, "run_times": ["structure search with the learned potential PET-MAD and D3 (104 atoms): 90 s on 16 vCPUs (Intel Xeon).", "r²SCAN+rVV10 potentials and edges of a bulk crystal in our DFT code (4 atoms): 5 s on 16 vCPUs (Intel Xeon).", "HSE06 band edges of a bulk crystal in our DFT code (4 atoms): 23 s on 16 vCPUs (Intel Xeon).", "r²SCAN+rVV10 relaxation of a slab in our DFT code, 3 runs (32 to 104 atoms): 70 to 463 s each on 16 vCPUs (Intel Xeon).", "r²SCAN+rVV10 single point of a slab in our DFT code, 2 runs (72 to 104 atoms): 139 to 324 s each on 60 vCPUs (AMD EPYC, Intel Xeon).", "r²SCAN+rVV10 single point of a slab in our DFT code (32 atoms): 198 s on 16 vCPUs (Intel Xeon)."]}